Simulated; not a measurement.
{"formula": "La3NiGa3", "space_group": "C2/m", "property": "orbital make-up of the electronic states", "method": {"name": "r²SCAN, with Löwdin's projections of the states", "program": "our DFT code", "known_error": "In our tests on 61 crystals, our DFT code and VASP agreed within 0.05 eV on a centre and 1 point on a share nine times in ten, but another choice of orbitals often changes a share by 10 to 60% of itself, and typically moves a centre by 0.1 eV, or by 0.3 for an early metal's d and 0.7 for a metal's p."}, "notes": ["Our DFT code projects the states on free atoms' orbitals, made orthogonal by Löwdin's method, and our own script averages over energy, so counts and shares are approximate.", "A shell's centre is the mean energy of the middle 80% of its filled states, over all its element's atoms, and its marks are the means around their 10% and 90% points. Its count includes its share of the bonds, so a formally empty shell has one too.", "Energies are from the Fermi level, and states are counted down to −12 eV, or −17 for La 5d, Ga 4s and Ga 4p. A shell may have gaps between its marks, so its centre is a mean and needn't be a level. Weight in a distant band can pull a mark far out, and the centre too.", "Densities of states are of both spins, and are converged to about 5%, except beside narrow peaks and in dips. Those at the Fermi level are averaged over about 0.1 eV, so beside a steep edge they take in its tail.", "The rest of the states lies in shells that aren't named, such as most elements' outer s, or in no orbital, as between the atoms. Most metals' empty p shells aren't projected on, so their neighbours' counts and shares take in part of that weight.", "The d shell of La is wide enough to take in part of the neighbours' states, so its weight in the filled states and at the Fermi level can be too high.", "The f shell of La is empty in the free atom, so its count is mixed in from other states, and its weight in the filled states and at the Fermi level depends much on the projection."], "caution": "The crystal's structure or ground state is in some doubt; see the notes after the results.", "values": {"filled_shells": {"La 5d": {"electrons_per_atom": 2.1, "centre_eV": -1.69, "lower_mark_eV": -5.7, "upper_mark_eV": -0.2}, "La 4f": {"electrons_per_atom": 0.1, "centre_eV": -1.1, "lower_mark_eV": -3.8, "upper_mark_eV": -0.2}, "Ni 3d": {"electrons_per_atom": 8.8, "centre_eV": -1.75, "lower_mark_eV": -2.4, "upper_mark_eV": -1.0}, "Ga 4s": {"electrons_per_atom": 1.2, "centre_eV": -6.03, "lower_mark_eV": -7.5, "upper_mark_eV": -3.1}, "Ga 4p": {"electrons_per_atom": 2.2, "centre_eV": -1.68, "lower_mark_eV": -4.8, "upper_mark_eV": -0.3}}, "states_at_the_fermi_level_per_eV_per_atom": 0.77, "mean_states_per_eV_per_atom_in_ranges_from_the_fermi_level": {"−1.5 to 0 eV": 0.94, "−0.3 to 0 eV": 0.86, "0 to 0.3 eV": 0.85, "0 to 1.5 eV": 0.75}, "shares_at_the_fermi_level_percent": {"La 5d": 45, "Ga 4p": 32, "Ni 3d": 10, "La 4f": 5, "Ga 4s": 2, "the rest": 7}, "states_at_the_fermi_level_per_eV_per_atom_of_its_element": {"La 5d": 0.81, "La 4f": 0.087, "Ni 3d": 0.53, "Ga 4s": 0.029, "Ga 4p": 0.58}}, "structure": {"cell": {"a": 11.412, "b": 4.383, "c": 14.587, "beta": 108.7}, "sites": [["La", "4i", 0.0262, 0, 0.3902], ["La", "4i", 0.1078, 0, 0.9174], ["La", "4i", 0.2393, 0, 0.2362], ["Ni", "4i", 0.2622, 0, 0.6086], ["Ga", "4i", 0.3247, 0, 0.4598], ["Ga", "4i", 0.4005, 0, 0.9255], ["Ga", "4i", 0.4577, 0, 0.7612]], "relaxed_in": "r²SCAN", "starting_structure": "a guess, made by putting other elements into a known structure and scaling its cell"}, "ground_state": {"method": "r²SCAN", "program": "our DFT code", "energy_above_hull_meV_per_atom": 58, "magnetic_order": "none"}, "notes_on_the_results": {"notes": ["Within 1.5 eV of the Fermi level the density of states, per eV and atom and averaged over about 0.1 eV, is highest (1.51) at the lower end of that range. Within 1.5 eV of the Fermi level it is lowest (0.46) at +0.95 eV.", "The remaining notes are on the crystal's structure and ground state.", "The crystal's relaxation moved far from the starting structure."]}, "run_times": {"this_property": ["Our DFT code, r²SCAN single point with density of states (14 atoms, 9×9×9 k-mesh, 16×16×16 k-mesh for the density of states): 6.8 min on 16 vCPUs (Intel Xeon)."]}}